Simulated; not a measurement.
{"formula": "Y2Pd6As3", "space_group": "P-62m", "property": "Bader charges", "method": {"name": "r²SCAN, with Bader's analysis of the density", "program": "our DFT code", "known_error": "In our tests on over 100 crystals, our DFT code's and VASP's mean charges of an element differed by 0.01 e in the median, and by about 0.3 e at most, in perchlorates, where our DFT code's match a calculation with all the electrons."}, "notes": ["A Bader charge is not an oxidation state: in a salt it's usually smaller, and in an alloy it also counts how the atoms share the space.", "Our own script averages the atoms' charges, and gives any maximum of the density on a bond between two like atoms of a non-metal or metalloid to those atoms.", "Electrons between the atoms, as in an electride, count as an atom's unless the density has a maximum there."], "values": {"mean_charges_e": {"Y": 1.83, "Pd": -0.41, "As": -0.41}, "mean_basin_volumes_Å3": {"Y": 15.6, "Pd": 18.9, "As": 18.8}}, "structure": {"cell": {"a": 7.373, "c": 4.268}, "sites": [["Y", "2c", "1/3", "2/3", 0], ["Pd", "3f", 0.2127, 0, 0], ["Pd", "3g", 0.7002, 0, 0.5], ["As", "3g", 0.3731, 0, 0.5]], "relaxed_in": "r²SCAN", "starting_structure": "a guess, made by putting other elements into a known structure and scaling its cell"}, "ground_state": {"method": "r²SCAN", "program": "our DFT code", "energy_above_hull_meV_per_atom": 47, "magnetic_order": "none"}, "run_times": {"this_property": ["Our DFT code, r²SCAN single point with Bader charges (11 atoms, 588 k-points): 83 s on 4 vCPUs (Intel Xeon)."]}}